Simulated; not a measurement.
{"series": "Adsorption of the halogens on fluorinated monoclinic HfO₂(-111), with 18.3 F per nm²", "what_changes": "the halogen", "about": "These values are gathered from the members' own records, and the series may have further members that aren't given here. A pair of members is compared in the methods that have both. The methods disagree on it if two put it in opposite orders, each by more than any stated margin, and it's otherwise too close to tell if one is within that margin. Signs are counted likewise. A percentage is null where the mean size is within the margin. Agreement between methods doesn't show that they're right.", "quantities": [{"quantity": "adsorption energy, in eV", "methods_and_checks": ["Plane-wave PAW DFT, with one adsorbate in a periodic slab's cell. A learned potential proposed the poses, r²SCAN+rVV10 relaxed the best, and the other functionals took its lowest structure, which they relaxed again on metals and left as it was elsewhere, so another form may be lower in them. Each value is for the lowest structure found in which the adsorbate stays whole, counted from the clean slab and the free adsorbate, and is negative for binding. A member that reacted in every start, or in effect in its lowest structure, is missing. Reactions weren't searched for and no barrier was calculated, so a member with no remark on a lower product may be only metastable too. Members can also differ in their cell, as each one's coverage shows, and unlike surfaces in their slab's thickness and in how fully they're ended."], "members": [{"member": "F2", "note": "0.8 per nm²; no bond to the surface; counted from a metastable form of the clean slab; the search also met a lower product of a reaction, at -3.20 eV in r²SCAN+rVV10; its class is unchecked against measurements", "r²SCAN+rVV10": -0.22, "rev-vdW-DF2": -0.12, "RPBE-D3": -0.05, "HSE06-D3": -0.09, "ωB97M-V": -0.18}, {"member": "Cl2", "note": "0.8 per nm²; Cl partly bonded to the surface's Hf at 3.35 Å; counted from a metastable form of the clean slab; its class is unchecked against measurements", "r²SCAN+rVV10": -0.38, "rev-vdW-DF2": -0.27, "RPBE-D3": -0.16, "HSE06-D3": -0.37, "ωB97M-V": -0.37}, {"member": "Br2", "note": "0.8 per nm²; Br partly bonded to the surface's Hf at 3.42 Å; counted from a metastable form of the clean slab; its class is unchecked against measurements", "r²SCAN+rVV10": -0.45, "rev-vdW-DF2": -0.32, "RPBE-D3": -0.22, "HSE06-D3": -0.49, "ωB97M-V": -0.44}], "agreement": {"margin": 0.05, "all methods": {"on_each_member's_sign": {"agree": 2, "disagree": 0, "too_close_to_tell": 1}, "on_each_pair's_order": {"agree": 2, "disagree": 0, "too_close_to_tell": 1}}, "rev-vdW-DF2 against r²SCAN+rVV10": {"on_each_member's_sign": {"agree": 3, "disagree": 0}, "on_each_pair's_order": {"agree": 2, "disagree": 0, "too_close_to_tell": 1}, "mean_difference": 0.113, "mean_absolute_difference_as_percent_of_the_mean_size": 32.4, "mean_absolute_difference_in_changes_between_members_as_percent_of_their_mean_size": 13.0}, "RPBE-D3 against r²SCAN+rVV10": {"on_each_member's_sign": {"agree": 2, "disagree": 0, "too_close_to_tell": 1}, "on_each_pair's_order": {"agree": 3, "disagree": 0}, "mean_difference": 0.207, "mean_absolute_difference_as_percent_of_the_mean_size": 59.0, "mean_absolute_difference_in_changes_between_members_as_percent_of_their_mean_size": 26.1}, "HSE06-D3 against r²SCAN+rVV10": {"on_each_member's_sign": {"agree": 3, "disagree": 0}, "on_each_pair's_order": {"agree": 3, "disagree": 0}, "mean_difference": 0.0333, "mean_absolute_difference_as_percent_of_the_mean_size": 17.1, "mean_absolute_difference_in_changes_between_members_as_percent_of_their_mean_size": 73.9}, "ωB97M-V against r²SCAN+rVV10": {"on_each_member's_sign": {"agree": 3, "disagree": 0}, "on_each_pair's_order": {"agree": 3, "disagree": 0}, "mean_difference": 0.02, "mean_absolute_difference_as_percent_of_the_mean_size": 5.7, "mean_absolute_difference_in_changes_between_members_as_percent_of_their_mean_size": 13.0}}}]}